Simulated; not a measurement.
{"series": "Core-level shifts of the host's atoms around a guest on a site of Sn next to Sb on a site of Sn in rutile SnO₂", "what_changes": "the guest and the charge, and with them at times the shape or the kind of site", "about": "These values are gathered from the members' own records, and the series may have further members that aren't given here. A pair of members is compared in the methods that have both. The methods disagree on it if two put it in opposite orders, each by more than any stated margin, and it's otherwise too close to tell if one is within that margin. Signs are counted likewise. A percentage is null where the mean size is within the margin. Agreement between methods doesn't show that they're right.", "quantities": [{"quantity": "the O 1s shift of any O that is bonded to H, or else of the defect's own O, or else of the one whose bonds it changes most, or if our count of bonds finds none, of the one within 5.5 Å that has the largest initial-state shift, against its own site in the perfect crystal (or, if it's on none, the mean of the sites), in eV", "methods_and_checks": ["Each is a ΔSCF shift in VASP, with a whole core hole, on r²SCAN's structure in a cell of 120 sites, and is positive for a higher binding energy. A small v is a vacancy. This method missed its lab check: r²SCAN's shifts of hosts' atoms were a mean 56% off those measured for the same bonds at surfaces, at interfaces and in films, mostly too large at charged defects and too small at neutral ones, and its shifts of guests were 89% off. That of Si–H in silicon had the wrong sign, and no metal's line was checked."], "members": [{"member": "Al_Sn–Sb_Sn(0)", "note": "The O is on or near a site of its own, 2.0 Å from the nearest part of the defect, and has 1 Sb at 1.99 Å, 1 Al at 2.02 Å and 1 Sn at 2.09 Å. Another O's initial-state shift in r²SCAN is the other way, -0.52 eV against this one's +0.06.", "r²SCAN": 0.08, "HSE06": 0.08, "PBEsol": 0.08}, {"member": "Ga_Sn–Sb_Sn(0)", "note": "The O is on or near a site of its own, 2.0 Å from the nearest part of the defect, and has 1 Sb at 1.98 Å, 1 Ga at 2.08 Å and 1 Sn at 2.08 Å. Another O's initial-state shift in r²SCAN is the other way, -0.42 eV against this one's +0.12.", "r²SCAN": 0.04, "HSE06": 0.05, "PBEsol": 0.05}, {"member": "In_Sn–Sb_Sn(0)", "note": "The O is on or near a site of its own, 2.0 Å from the nearest part of the defect, and has 1 Sb at 1.96 Å, 1 Sn at 2.06 Å and 1 In at 2.19 Å. Another O's initial-state shift in r²SCAN is the other way, -0.53 eV against this one's +0.05.", "r²SCAN": 0.05, "HSE06": 0.06, "PBEsol": 0.05}], "agreement": {"margin": 0.1, "all methods": {"on_each_member's_sign": {"agree": 0, "disagree": 0, "too_close_to_tell": 3}, "on_each_pair's_order": {"agree": 0, "disagree": 0, "too_close_to_tell": 3}}, "HSE06 against r²SCAN": {"on_each_member's_sign": {"agree": 0, "disagree": 0, "too_close_to_tell": 3}, "on_each_pair's_order": {"agree": 0, "disagree": 0, "too_close_to_tell": 3}, "mean_difference": 0.00667, "mean_absolute_difference_as_percent_of_the_mean_size": null, "mean_absolute_difference_in_changes_between_members_as_percent_of_their_mean_size": null}, "PBEsol against r²SCAN": {"on_each_member's_sign": {"agree": 0, "disagree": 0, "too_close_to_tell": 3}, "on_each_pair's_order": {"agree": 0, "disagree": 0, "too_close_to_tell": 3}, "mean_difference": 0.00333, "mean_absolute_difference_as_percent_of_the_mean_size": null, "mean_absolute_difference_in_changes_between_members_as_percent_of_their_mean_size": null}}}]}